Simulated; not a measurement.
{"material": "amorphous Si₉₁Ti₉ oxynitride with 12% N", "family": "silicate, aluminate and oxynitride glasses", "design": {"Al": 0, "Mg": 0, "Sr": 0, "La": 0, "Y": 0, "Sc": 0, "Ta": 0, "Ti": 9, "nitrogen": 12}, "nominal_atomic_percent": {"Si": 31.52, "Ti": 3.12, "O": 57.52, "N": 7.84}, "method": "One small cell of this glass, which a learned potential quenched from the melt. r²SCAN in the DFT code relaxed the atoms without spin, in a cell whose volume the potential had set, and HSE06 was run on the result. A gap lies between a cell's highest filled and lowest empty levels at Γ, so tail and defect states count. The formation energy is from the elements' crystals and O₂ and N₂ molecules, with no correction. The quench is many orders of magnitude faster than any real melt's, and the glass has no hydrogen or pores, so a deposited film may be denser or lighter. This composition may crystallise, unmix or lose nitrogen when it is really melted.", "check_against_measurements": "None of these values has been checked against measurements.", "atoms_in_the_cell": {"N": 6, "O": 45, "Si": 24, "Ti": 3}, "shows_crystalline_order": false, "formation_energy_ev_per_atom": -2.68, "r2scan_gap_ev": 2.23, "hse06_gap_ev": 3.308, "relaxation": {"converged": true, "steps": 5, "energy_change_ev": -0.095, "largest_force_left_ev_per_angstrom": 0.049}, "structure_from_the_learned_potential": {"cubic_cell_side_angstrom": 10.39, "positions_angstrom": {"N": [[4.512, 6.754, 9.995], [3.116, 7.944, 6.502], [1.075, 6.027, 5.27], [8.876, 1.437, 5.958], [4.79, 9.597, 5.699], [5.788, 1.931, 5.494]], "O": [[8.639, 5.046, 8.876], [1.015, 2.871, 0.597], [7.866, 4.118, 5.499], [3.714, 1.243, 1.373], [5.893, 7.273, 6.356], [2.648, 4.929, 0.308], [5.088, 5.599, 2.008], [3.603, 9.123, 0.693], [3.307, 2.873, 6.33], [10.278, 0.751, 3.72], [1.182, 1.446, 5.873], [0.159, 5.32, 0.203], [0.355, 6.354, 8.013], [8.442, 7.071, 6.097], [6.898, 7.206, 0.758], [8.055, 1.152, 1.608], [9.831, 9.219, 5.789], [7.969, 3.265, 0.314], [4.523, 7.065, 4.154], [0.123, 3.36, 4.573], [4.769, 4.495, 4.643], [9.744, 1.12, 9.859], [7.606, 9.422, 7.07], [1.425, 2.279, 8.383], [1.2, 4.73, 2.593], [7.094, 3.106, 8.137], [4.379, 9.167, 8.567], [5.323, 0.346, 3.28], [7.338, 10.078, 4.694], [2.34, 7.458, 9.348], [9.883, 9.778, 1.48], [5.875, 2.592, 1.954], [7.864, 9.575, 10.227], [6.862, 5.825, 3.786], [0.041, 8.347, 3.527], [9.408, 5.625, 3.882], [8.088, 3.554, 2.922], [9.302, 7.418, 9.97], [3.79, 2.383, 3.703], [2.952, 5.307, 8.016], [1.807, 0.454, 10.255], [1.881, 10.005, 2.451], [7.161, 7.493, 8.58], [2.949, 0.446, 7.368], [6.195, 4.857, 10.02]], "Si": [[7.482, 2.644, 1.713], [5.254, 5.699, 3.629], [0.509, 4.872, 4.082], [3.737, 9.481, 7.084], [3.762, 8.251, 9.752], [0.885, 1.716, 9.835], [2.226, 1.828, 7.011], [4.696, 1.653, 2.56], [3.092, 5.939, 9.512], [8.49, 10.134, 5.882], [5.712, 6.093, 0.57], [7.786, 7.97, 9.999], [4.408, 2.949, 5.109], [2.714, 0.007, 1.122], [7.294, 7.798, 7.004], [9.845, 6.036, 9.325], [0.315, 9.809, 2.862], [1.246, 4.438, 0.978], [8.885, 0.229, 0.556], [8.021, 4.753, 4.023], [4.594, 7.868, 5.561], [10.29, 1.786, 4.986], [5.81, 0.285, 4.84], [7.464, 4.067, 9.402]], "Ti": [[1.903, 6.452, 6.974], [7.397, 2.626, 6.384], [9.994, 7.453, 5.086]]}}, "structure_relaxed_by_dft": {"cubic_cell_side_angstrom": 10.39, "positions_angstrom": {"N": [[4.494, 6.752, 10.028], [3.122, 7.928, 6.515], [1.052, 6.03, 5.277], [8.86, 1.437, 5.962], [4.799, 9.59, 5.705], [5.81, 1.921, 5.493]], "O": [[8.632, 5.074, 8.877], [1.007, 2.873, 0.594], [7.882, 4.081, 5.482], [3.719, 1.238, 1.374], [5.892, 7.28, 6.359], [2.644, 4.917, 0.31], [5.126, 5.587, 2.025], [3.58, 9.108, 0.705], [3.309, 2.867, 6.322], [10.269, 0.754, 3.728], [1.175, 1.443, 5.88], [0.153, 5.323, 0.203], [0.352, 6.38, 8.024], [8.443, 7.101, 6.097], [6.904, 7.22, 0.752], [8.05, 1.149, 1.601], [9.833, 9.214, 5.768], [7.978, 3.273, 0.3], [4.527, 7.045, 4.158], [0.117, 3.356, 4.569], [4.786, 4.479, 4.654], [9.741, 1.145, 9.84], [7.607, 9.434, 7.077], [1.436, 2.284, 8.384], [1.201, 4.71, 2.598], [7.092, 3.117, 8.144], [4.364, 9.159, 8.573], [5.335, 0.331, 3.279], [7.354, 10.06, 4.682], [2.34, 7.448, 9.32], [9.909, 9.806, 1.453], [5.87, 2.587, 1.954], [7.873, 9.588, 10.214], [6.876, 5.815, 3.813], [0.03, 8.36, 3.505], [9.412, 5.612, 3.858], [8.074, 3.547, 2.903], [9.31, 7.438, 9.974], [3.801, 2.359, 3.714], [2.922, 5.311, 8.021], [1.8, 0.455, 10.265], [1.88, 10.027, 2.463], [7.156, 7.495, 8.586], [2.95, 0.438, 7.365], [6.196, 4.864, 10.029]], "Si": [[7.47, 2.645, 1.69], [5.274, 5.692, 3.646], [0.513, 4.875, 4.092], [3.743, 9.474, 7.086], [3.746, 8.249, 9.755], [0.889, 1.719, 9.832], [2.229, 1.825, 7.013], [4.704, 1.636, 2.564], [3.083, 5.938, 9.526], [8.485, 10.125, 5.883], [5.721, 6.101, 0.576], [7.794, 7.981, 9.995], [4.422, 2.932, 5.106], [2.712, 0.007, 1.128], [7.281, 7.815, 7.008], [9.842, 6.054, 9.335], [0.311, 9.828, 2.853], [1.239, 4.434, 0.979], [8.889, 0.25, 0.54], [8.032, 4.733, 4.005], [4.59, 7.857, 5.56], [10.278, 1.784, 4.995], [5.83, 0.268, 4.833], [7.463, 4.086, 9.395]], "Ti": [[1.892, 6.452, 7.002], [7.399, 2.63, 6.39], [9.951, 7.475, 5.055]]}}, "run_times": ["a learned potential's quench at 7 K/ps in LAMMPS, 4 melts to a run, 4 runs (396 to 401 atoms): 3,265 to 3,446 s each on 4 vCPUs (AMD EPYC).", "a learned potential's quench of 6 small cells in LAMMPS (78 atoms): 177 s on 4 vCPUs (AMD EPYC).", "r²SCAN relaxation, 6 runs (78 atoms): 19 to 42 s each on 16 vCPUs (AMD EPYC, Intel Xeon).", "r²SCAN single point, 6 runs (78 atoms): 5 to 9 s each on 16 vCPUs (AMD EPYC, Intel Xeon).", "HSE06 single point, 6 runs (78 atoms): 13 to 32 s each on 16 vCPUs (AMD EPYC, Intel Xeon)."]}